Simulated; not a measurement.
{"material": "amorphous Sb₂₀Se₈₀", "family": "chalcogenide glasses", "design": {"Ge": 0, "As": 0, "Sb": 20, "Si": 0, "Ga": 0, "chalcogens": {"Se": 100}}, "nominal_atomic_percent": {"Sb": 20, "Se": 80.0}, "method": "One small cell of this glass. Two learned potentials were used, both NEPs fitted to r²SCAN-D3. The second is the first, fitted further with 1,739 structures of Sb with S, Se or Te. The second quenched this cell from the melt, at the density of its own larger glasses. The first's quench, which is also among the runs, only gave the glass's own record its density. r²SCAN-D3 in the DFT code relaxed the atoms without spin, with the volume held, and HSE06 was run on the result. A gap lies between a cell's highest filled and lowest empty levels at Γ. The gap without tail states leaves about four orbitals per hundred atoms out of each band. The formation energy is from the elements' crystals, with no correction. The quench is many orders of magnitude faster than any real melt's, and the glass has no hydrogen or pores, so a deposited film may be denser or lighter. This composition may crystallise or unmix when it is really melted. The potentials' structures are approximate, which can leave the gaps a little too narrow, and the second's haven't been compared with measurements. No glass with Sb and without Ge was compared with measurements.", "check_against_measurements": "None of these values has been checked against measurements.", "atoms_in_the_cell": {"Sb": 16, "Se": 64}, "shows_crystalline_order": false, "formation_energy_ev_per_atom": -0.04, "r2scan_gap_ev": null, "r2scan_gap_without_tail_states_ev": 1.521, "hse06_gap_ev": null, "hse06_gap_without_tail_states_ev": 2.049, "relaxation": {"converged": true, "largest_force_left_ev_per_angstrom": 0.025}, "structure_from_the_learned_potential": {"cubic_cell_side_angstrom": 13.615, "positions_angstrom": {"Sb": [[12.054, 10.739, 7.873], [7.442, 9.905, 6.352], [11.323, 13.13, 2.936], [7.542, 12.891, 4.251], [3.931, 6.06, 10.853], [7.08, 7.759, 11.961], [11.892, 4.17, 1.359], [12.929, 6.691, 7.182], [1.814, 4.503, 3.355], [0.729, 0.524, 6.506], [9.008, 10.612, 9.652], [8.28, 1.02, 0.831], [12.099, 2.993, 4.978], [1.722, 9.511, 3.73], [11.322, 8.439, 4.075], [9.037, 4.119, 12.25]], "Se": [[1.495, 13.426, 4.092], [2.081, 10.144, 8.843], [0.144, 10.27, 13.062], [8.287, 7.931, 2.511], [12.812, 6.319, 4.601], [4.782, 11.02, 12.553], [6.458, 5.927, 10.243], [0.97, 8.38, 9.982], [1.623, 8.627, 12.21], [11.043, 5.007, 7.834], [11.643, 5.321, 10.084], [5.117, 4.113, 2.774], [8.378, 12.65, 11.134], [9.46, 11.337, 3.354], [9.818, 12.09, 7.653], [8.116, 3.67, 8.581], [3.534, 8.93, 7.417], [11.329, 12.959, 0.226], [6.309, 13.4, 7.998], [1.654, 6.046, 1.227], [4.551, 2.502, 10.247], [10.968, 2.597, 13.135], [4.795, 0.453, 6.272], [6.066, 10.705, 4.361], [8.335, 6.433, 5.831], [0.34, 4.693, 13.454], [7.35, 2.765, 5.184], [10.945, 8.465, 7.184], [3.109, 5.37, 8.407], [0.863, 12.828, 10.296], [12.482, 0.314, 10.873], [12.407, 1.931, 9.187], [6.339, 7.551, 6.468], [5.834, 11.106, 8.097], [10.495, 10.814, 13.589], [13.196, 2.276, 2.64], [4.16, 8.123, 1.079], [11.879, 7.852, 1.504], [6.26, 13.606, 2.127], [8.245, 11.217, 13.025], [7.995, 5.871, 3.588], [5.204, 9.327, 11.011], [9.749, 7.297, 0.755], [3.689, 3.719, 12.014], [2.401, 0.111, 11.857], [0.8, 3.123, 6.182], [8.836, 2.153, 6.938], [11.466, 10.313, 10.374], [13.005, 10.411, 4.436], [8.485, 2.285, 10.442], [2.963, 3.053, 8.593], [13.39, 3.766, 10.278], [5.262, 2.759, 6.216], [1.595, 11.389, 0.906], [5.639, 6.516, 0.187], [7.3, 3.404, 0.433], [11.799, 0.5, 5.864], [4.027, 5.704, 4.108], [2.146, 7.886, 5.869], [3.329, 2.692, 2.233], [1.33, 0.05, 0.293], [9.616, 1.552, 3.027], [2.895, 11.623, 4.73], [5.297, 10.169, 1.066]]}}, "structure_relaxed_by_dft": {"cubic_cell_side_angstrom": 13.615, "positions_angstrom": {"Sb": [[12.007, 11.021, 8.154], [7.604, 9.928, 6.199], [11.249, 13.181, 2.958], [7.341, 13.07, 4.114], [3.859, 5.782, 10.946], [6.872, 7.692, 12.316], [11.716, 4.156, 1.398], [12.807, 7.033, 7.332], [1.888, 4.666, 3.573], [0.798, 0.282, 6.411], [8.981, 10.578, 9.91], [8.331, 1.082, 0.783], [12.173, 2.96, 5.205], [1.47, 9.476, 3.566], [11.168, 8.505, 4.026], [9.119, 4.003, 12.053]], "Se": [[1.404, 13.389, 3.933], [2.215, 10.379, 8.279], [0.305, 9.936, 13.24], [8.266, 7.83, 2.164], [12.605, 6.45, 4.785], [4.907, 11.113, 12.486], [6.368, 6.123, 10.32], [1.08, 8.823, 9.661], [1.815, 8.735, 11.893], [11.061, 5.295, 8.134], [11.841, 5.388, 10.347], [5.21, 3.921, 2.89], [8.442, 12.552, 11.465], [9.335, 11.503, 3.389], [9.679, 12.168, 7.977], [8.047, 3.69, 8.57], [3.642, 9.079, 6.941], [11.391, 12.705, 0.33], [6.292, 13.221, 7.648], [1.494, 6.072, 1.339], [4.726, 2.191, 10.24], [11.091, 2.567, 13.024], [4.585, 0.214, 6.02], [6.041, 10.72, 4.327], [8.552, 6.473, 5.614], [0.198, 4.683, 13.56], [6.917, 2.949, 5.121], [10.934, 8.821, 7.142], [3.432, 4.93, 8.466], [0.98, 12.88, 10.294], [12.45, 0.201, 10.41], [12.66, 2.098, 9.041], [6.653, 7.515, 6.545], [6.112, 10.97, 8.181], [10.454, 10.588, 0.225], [13.225, 2.487, 2.802], [3.875, 8.326, 1.096], [12.049, 7.574, 1.662], [6.146, 0.156, 1.91], [8.196, 11.125, 13.309], [7.966, 5.839, 3.443], [5.25, 9.24, 11.068], [9.92, 7.325, 0.609], [4.048, 3.464, 12.09], [2.266, 0.401, 11.919], [0.988, 2.879, 6.185], [8.798, 2.466, 6.724], [11.517, 10.3, 10.567], [12.843, 10.488, 4.33], [8.3, 2.168, 10.384], [2.864, 2.678, 8.913], [0.049, 3.856, 10.207], [5.022, 2.491, 6.383], [1.695, 11.354, 0.859], [5.182, 6.467, 0.318], [7.46, 3.499, 0.379], [11.811, 0.522, 6.08], [4.236, 5.748, 4.076], [2.115, 7.88, 5.615], [3.217, 2.643, 2.654], [1.21, 13.604, 0.323], [9.541, 1.612, 3.042], [2.837, 11.568, 4.363], [5.287, 10.165, 1.014]]}}, "notes_on_the_results": {"why_null": "Values of r2scan_gap_ev and hse06_gap_ev that aren't known to be sound are left out."}, "run_times": ["the first learned potential's quench at 0.5 K/ps in LAMMPS, 4 melts to a run, 4 runs (400 atoms): 4,648 to 4,683 s each on 4 vCPUs (Intel Xeon).", "the second learned potential's quench at 0.5 K/ps in LAMMPS, 16 melts to a run: 5,856 s on 16 vCPUs (AMD EPYC).", "the second learned potential's quench of small cells in LAMMPS, 6 cells to a run: 98 s on 8 vCPUs (Intel Xeon).", "r²SCAN-D3 relaxation of the atoms in the DFT code, 6 cells to a run: 756 s on 16 vCPUs (Intel Xeon).", "HSE06 single point, 6 cells to a run: 232 s on 16 vCPUs (AMD EPYC).", "r²SCAN-D3 single point, 6 cells to a run: 85 s on 16 vCPUs (AMD EPYC)."]}